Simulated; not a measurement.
{"material": "R-3m GeSb₂Te₄(0001) on P6₃mc CdSe(10-10)", "family": "junctions of semiconductors and insulators", "design": {"substrate": "CdSe", "film": "GeSb2Te4", "fit": 1}, "method": "One abrupt interface between two stoichiometric slabs in vacuum, at 0 K, with the film strained to the substrate. Indices are on the axes of each space group's standard setting. Each crystal was relaxed beforehand in r²SCAN+rVV10 in VASP. The learned potential PET-MAD ranked its faces and endings, and with D3 chose the arrangement, and but for magnetic metals and some other magnets set the film's thinning and inner displacements and each slab's far face, which DFT holds as they are. r²SCAN+rVV10 in our DFT code (PAW, 480 eV, dipole correction) relaxed up to 6 Å on each side of the interface, and the same atoms of each slab alone, for up to three pairs of endings. The values are those of the pair with the highest work of separation less the cost of its two cuts, which is the potential's less what the bare slabs gain in DFT. Band edges are those of the unstrained bulk crystals in HSE06, plus any spin–orbit shift, lined up by the atoms' potentials in each slab's middle, and followed to the interface along any field there. The spin–orbit shifts of GeSb₂Te₄ are HSE06's own, on that build. They're how far the whole zone's edges move, against the mean potential, when the coupling is turned on. The spin–orbit shifts of CdSe are from r²SCAN in VASP.", "check_against_measurements": {"summary": "The valence offsets were compared with published measurements on 103 pairs, whatever face was measured, and the conduction offsets on 40, many of them derived from measured gaps. They were 0.91 and 0.93 eV off (root mean square). Half of the valence offsets were within 0.38 eV, but 19 missed by over 1 eV, and the worst by 3.9 eV. Sorted afterwards, those with a face that is said to be made neutral by a partly filled plane, or with a warning of a field, did no better than predicting no change, and those with a gap of over 6 eV were about 1.2 eV off. The work and the dipole are unchecked. About a fifth of the library was added after this comparison: most of its magnets, ordered alloys and semimetals, every crystal of over 24 atoms, and those with Pr, Nd or a noble gas.", "properties": {"valence offset": {"bar": "missed, with a mean error in a change of 0.92 eV, against a bar of 0.35 and 1.76 for predicting no change", "least_change_taken_as_resolved": "0.95 eV"}, "conduction offset": {"bar": "missed, with a mean error in a change of 0.70 eV, against a bar of 0.35 and 1.42 for predicting no change", "least_change_taken_as_resolved": "0.95 eV"}}}, "known_limit": "Our DFT code often warns that a k-mesh, which is shifted off Γ, lacks the crystal's symmetry. For 107 bulk crystals with that warning, the HSE06 gaps were within 0.1 eV of VASP's. Its effect on the slabs is untested.", "warnings": ["GeSb₂Te₄ is a small ordered cell, which stands for a crystal whose mixed atoms are usually disordered. Its gap and band edges may differ from a random one's by a few tenths of an eV.", "Nothing tests how far the two crystals would react in time, or whether this interface could be grown. Other faces, endings or oxygen contents can give very different values."], "caution": "Some of these results are doubtful; see the notes after them.", "substrate": {"formula": "CdSe", "space_group": "P6_3mc", "lattice_lengths_A": [4.328, 4.328, 7.049], "face": "(10-10)", "cells_in_the_ending": 1, "outer_planes_before_relaxing": "CdSe, CdSe at 1.2 Å", "on_the_relaxed_bare_face": "each element's outermost atom lies at a depth of 0.0 Å for Se and 0.8 Å for Cd", "hse06_gap_eV": 1.46, "r2scan_rvv10_gap_without_spin_orbit_coupling_eV": 1.08, "spin_orbit_coupling_included": true, "bare_ionisation_energy_eV": 6.23, "bare_electron_affinity_eV": 4.77}, "film": {"formula": "GeSb2Te4", "space_group": "R-3m", "lattice_lengths_A": [4.26, 4.26, 41.25], "face": "(0001)", "cells_in_the_ending": 1, "outer_planes_before_relaxing": "Te, Sb at 1.7 Å", "on_the_relaxed_bare_face": "each element's outermost atom lies at a depth of 0.0 Å for Te, 1.7 Å for Sb and 5.5 Å for Ge", "note": "The lattice lengths are the unstrained crystal's, and the bare levels the strained film's.", "hse06_gap_eV": 0.12, "r2scan_rvv10_gap_without_spin_orbit_coupling_eV": 0.31, "spin_orbit_coupling_included": true, "bare_ionisation_energy_eV": 4.55, "bare_electron_affinity_eV": 4.43}, "fit": "2 cells of GeSb₂Te₄(0001) on 1 of CdSe(10-10), with [1-210] along [1-210], in 30.5 Å² and 52 atoms; the film is strained by +1.6% and −4.5% in the plane and +1.7% along its normal", "values": {"valence_offset_eV": 0.99, "conduction_offset_eV": -0.35, "work_of_separation_J_per_m2": 0.35, "shortest_distance_across_A": 3.16, "interface_dipole_eV": -0.69, "alignment": "straddling (type I), with the lower conduction edge in GeSb₂Te₄ and the higher valence edge in GeSb₂Te₄"}, "standard_errors": {}, "definitions": {"valence_offset_eV": "The film's valence edge less the substrate's.", "conduction_offset_eV": "The film's conduction edge less the substrate's.", "work_of_separation_J_per_m2": "The energy to part the interface into two relaxed slabs, with the film still strained.", "shortest_distance_across_A": "The shortest distance between an atom of the substrate and one of the film.", "interface_dipole_eV": "How far joining raises the film's levels against the substrate's, from where a common vacuum level puts them."}, "search": ["the learned potential PET-MAD, with D3's dispersion, relaxed 32 placings, and has a work of separation of 0.37 J/m² for this one", "CdSe ends, before relaxing and in one cell of its face, in CdSe, CdSe at 1.2 Å", "GeSb₂Te₄ ends, before relaxing and in one cell of its face, in Te, Sb at 1.7 Å"], "other_endings": [], "bonding": "shortest distance across 3.16 Å (Te–Cd, the film's atom first); contacts within 1.17 times their covalent radii and 0.7 Å of both atoms' shortest: Te–Cd 3.3 per nm² at 3.16 Å", "structure": {"cell_A": [[4.328, 0.0, 0.0], [0.0, 7.049, 0.0], [0.0, 0.0, 61.44]], "symbols": "Cd Se Cd Se Cd Se Cd Se Cd Se Cd Se Cd Se Cd Se Cd Se Cd Se Cd Se Cd Se Te Sb Te Ge Te Sb Te Te Sb Te Ge Te Sb Te Te Sb Te Ge Te Sb Te Te Sb Te Ge Te Sb Te", "substrate_atoms": 24, "positions_from_the_learned_potential_A": [[2.17, 6.54, 7.7], [2.16, 4.15, 6.87], [0.0, 3.52, 8.22], [0.0, 0.8, 8.33], [0.0, 7.0, 10.85], [4.33, 4.35, 10.77], [2.16, 3.52, 12.05], [2.16, 0.87, 12.05], [2.16, 7.05, 14.55], [2.16, 4.39, 14.55], [0.0, 3.52, 15.8], [0.0, 0.87, 15.8], [4.33, 7.05, 18.29], [4.33, 4.39, 18.29], [2.16, 3.52, 19.54], [2.16, 0.87, 19.54], [2.16, 7.05, 22.04], [2.16, 4.39, 22.04], [0.0, 3.52, 23.28], [4.33, 0.88, 23.27], [0.0, 0.05, 25.77], [4.32, 4.4, 25.8], [2.16, 3.29, 26.81], [2.17, 0.73, 27.1], [4.32, 5.5, 54.57], [2.15, 4.37, 52.85], [4.32, 3.26, 50.81], [4.31, 5.69, 49.13], [2.15, 4.54, 47.42], [2.15, 6.9, 45.37], [4.32, 5.76, 43.65], [2.15, 4.44, 40.62], [4.31, 3.3, 38.89], [4.32, 5.67, 36.85], [2.15, 4.51, 35.14], [2.15, 6.92, 33.42], [4.32, 5.82, 31.41], [2.16, 4.67, 29.63], [2.15, 1.97, 54.57], [4.32, 0.85, 52.85], [2.15, 6.78, 50.81], [2.15, 2.16, 49.13], [4.32, 1.01, 47.42], [4.32, 3.37, 45.37], [2.16, 2.24, 43.65], [4.32, 0.92, 40.62], [2.15, 6.83, 38.89], [2.15, 2.14, 36.85], [4.31, 0.99, 35.14], [4.32, 3.43, 33.51], [2.15, 2.31, 31.42], [4.32, 1.21, 29.75]], "relaxed_positions_A": [[2.17, 6.54, 7.7], [2.16, 4.15, 6.87], [0.0, 3.52, 8.22], [0.0, 0.8, 8.33], [0.0, 7.0, 10.85], [4.33, 4.35, 10.77], [2.16, 3.52, 12.05], [2.16, 0.87, 12.05], [2.16, 7.05, 14.55], [2.16, 4.39, 14.55], [0.0, 3.52, 15.8], [0.0, 0.87, 15.8], [4.33, 7.05, 18.29], [4.33, 4.39, 18.29], [2.16, 3.52, 19.54], [2.16, 0.87, 19.54], [2.16, 7.05, 22.04], [2.16, 4.39, 22.04], [0.0, 3.52, 23.28], [4.33, 0.87, 23.26], [-0.0, 0.05, 25.78], [4.33, 4.4, 25.79], [2.16, 3.28, 26.78], [2.16, 0.72, 27.1], [4.32, 5.49, 54.6], [2.15, 4.37, 52.88], [4.32, 3.26, 50.84], [4.32, 5.68, 49.16], [2.16, 4.53, 47.45], [2.15, 6.9, 45.4], [4.32, 5.76, 43.68], [2.16, 4.44, 40.64], [4.31, 3.3, 38.92], [4.32, 5.67, 36.88], [2.15, 4.51, 35.17], [2.16, 6.92, 33.39], [4.32, 5.83, 31.41], [2.16, 4.67, 29.61], [2.16, 1.97, 54.6], [4.32, 0.84, 52.88], [2.15, 6.78, 50.84], [2.15, 2.16, 49.16], [4.32, 1.01, 47.45], [4.32, 3.37, 45.4], [2.16, 2.23, 43.68], [4.32, 0.92, 40.64], [2.15, 6.82, 38.92], [2.15, 2.14, 36.88], [4.32, 0.98, 35.17], [4.32, 3.42, 33.53], [2.15, 2.32, 31.45], [4.32, 1.23, 29.77]], "largest_force_eV_per_A": 0.019}, "notes_on_the_results": {"warnings": ["Spin–orbit coupling may close or invert GeSb₂Te₄'s gap, so its edges may be out by a few tenths of an eV.", "The comparison with measurements had no search of the whole zone, and took every spin–orbit shift from r²SCAN, so it doesn't test how the edges of GeSb₂Te₄ are found here."]}, "run_times": ["structure search with the learned potential PET-MAD and D3 (52 atoms): 64 s on 16 vCPUs (Intel Xeon).", "r²SCAN+rVV10 potentials and edges of a bulk crystal in our DFT code, 2 runs (4 to 7 atoms): 6 to 18 s each on 16 vCPUs (AMD EPYC, Intel Xeon).", "HSE06 band edges of a bulk crystal in our DFT code, 2 runs (4 to 7 atoms): 26 to 31 s each on 16 vCPUs (AMD EPYC, Intel Xeon).", "r²SCAN+rVV10 relaxation of a slab in our DFT code, 3 runs (24 to 52 atoms): 38 to 64 s each on 16 vCPUs (AMD EPYC, Intel Xeon).", "r²SCAN+rVV10 single point of a slab in our DFT code, 3 runs (24 to 52 atoms): 20 to 101 s each on 16 vCPUs (AMD EPYC).", "HSE06 band edges of CdSe, at listed points and over the zone, in our DFT code (4 atoms): 12 s on 16 vCPUs (Intel Xeon).", "HSE06 band edges of GeSb₂Te₄, at listed points and over the zone, in our DFT code (7 atoms): 35 s on 16 vCPUs (Intel Xeon).", "HSE06 band edges of GeSb₂Te₄ over the zone, without and with spin–orbit coupling, each started from r²SCAN, in our DFT code (7 atoms): 131 s on 16 vCPUs (Intel Xeon)."]}